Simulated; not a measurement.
{"formula": "Ba3CuPaS6", "space_group": "Cc", "property": "Bader charges", "method": {"name": "r²SCAN+rVV10, with Bader's analysis of the density", "program": "our DFT code", "known_error": "In our tests on over 100 crystals, our DFT code's and VASP's mean charges of an element differed by 0.01 e in the median, and by about 0.3 e at most, in perchlorates, where our DFT code's match a calculation with all the electrons."}, "notes": ["Sites are numbered by element in the order of the structure's list, and are given only where an element's atoms differ by 0.05 e or more.", "A Bader charge is not an oxidation state: in a salt it's usually smaller, and in an alloy it also counts how the atoms share the space.", "Our own script averages the atoms' charges, and gives any maximum of the density on a bond between two like atoms of a non-metal or metalloid to those atoms.", "The values leave out spin–orbit coupling.", "The remaining notes are on the crystal's structure and ground state.", "Few compounds of Pa have been made, so a missing competing phase is likelier than usual.", "r²SCAN+rVV10 puts Cu's and Ag's filled d levels too high, so such a compound's gap is typically 0.6 to 1.1 eV too narrow, and can close.", "With spin–orbit coupling a gap in r²SCAN+rVV10 is usually too narrow, so it needn't be nearer the real one than the gap without."], "values": {"mean_charges_e": {"Ba": 1.49, "Cu": 0.46, "Pa": 2.29, "S": -1.2}, "charges_of_unlike_sites_e": {"S1": -1.16, "S2": -1.19, "S3": -1.23, "S4": -1.18, "S5": -1.21, "S6": -1.24}, "mean_basin_volumes_Å3": {"Ba": 27.0, "Cu": 17.2, "Pa": 18.1, "S": 31.0}}, "structure": {"cell": {"a": 11.879, "b": 12.566, "c": 8.144, "beta": 95.59}, "sites": [["Ba", "4a", 0, 0.0594, 0], ["Ba", "4a", 0.1361, 0.4353, 0.2632], ["Ba", "4a", 0.3207, 0.1155, 0.3824], ["Cu", "4a", 0.2657, 0.3268, 0.9013], ["Pa", "4a", 0.0694, 0.2493, 0.6268], ["S", "4a", 0.0771, 0.3064, 0.9383], ["S", "4a", 0.0695, 0.1889, 0.3256], ["S", "4a", 0.1796, 0.0739, 0.7161], ["S", "4a", 0.269, 0.3502, 0.6232], ["S", "4a", 0.3685, 0.353, 0.1457], ["S", "4a", 0.459, 0.0735, 0.0497]], "relaxed_in": "r²SCAN+rVV10", "starting_structure": "a guess, made by putting other elements into another crystal's structure, and relaxing or resizing it with learned potentials"}, "ground_state": {"method": "r²SCAN+rVV10", "program": "our DFT code", "energy_above_hull_meV_per_atom": 7, "magnetic_order": "none"}, "run_times": {"this_property": ["Our DFT code, r²SCAN+rVV10 single point with Bader charges (22 atoms, 75 k-points): 53 s on 16 vCPUs (Intel Xeon)."]}}